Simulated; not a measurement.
{"formula": "La5MgZn6", "space_group": "Immm", "property": "Bader charges", "method": {"name": "r²SCAN, with Bader's analysis of the density", "program": "our DFT code", "known_error": "In our tests on over 100 crystals, our DFT code's and VASP's mean charges of an element differed by 0.01 e in the median, and by about 0.3 e at most, in perchlorates, where our DFT code's match a calculation with all the electrons."}, "notes": ["Sites are numbered by element in the order of the structure's list, and are given only where an element's atoms differ by 0.05 e or more.", "A Bader charge is not an oxidation state: in a salt it's usually smaller, and in an alloy it also counts how the atoms share the space.", "Our own script averages the atoms' charges, and gives any maximum of the density on a bond between two like atoms of a non-metal or metalloid to those atoms.", "Electrons between the atoms, as in an electride, count as an atom's unless the density has a maximum there."], "caution": "The crystal's structure or ground state is in some doubt; see the notes after the results.", "structure": {"cell": {"a": 5.11, "b": 7.463, "c": 15.712}, "sites": [["La", "2a", 0, 0, 0], ["La", "4i", 0, 0, 0.3333], ["La", "4j", 0.5, 0, 0.1724], ["Mg", "2d", 0.5, 0, 0.5], ["Zn", "4h", 0, 0.231, 0.5], ["Zn", "8l", 0, 0.2669, 0.1518]], "relaxed_in": "r²SCAN", "starting_structure": "a guess, made by putting other elements into a known structure and scaling its cell"}, "values": {"mean_charges_e": {"La": 1.11, "Mg": 1.42, "Zn": -1.16}, "charges_of_unlike_sites_e": {"Zn1": -1.12, "Zn2": -1.19}, "mean_basin_volumes_Å3": {"La": 25.3, "Mg": 8.2, "Zn": 27.5}}, "ground_state": {"method": "r²SCAN", "program": "our DFT code", "energy_above_hull_meV_per_atom": 45, "magnetic_order": "ferromagnetic", "kind_of_order_is_decided_in_this_method": false}, "notes_on_the_results": {"notes": ["The remaining notes are on the crystal's structure and ground state.", "The magnetic order is undecided, since the lowest states are too close to rank with confidence. DFT often gives a metal weak moments that the real one lacks, so this one's may not be real."]}, "run_times": {"this_property": ["Our DFT code, r²SCAN single point with Bader charges (12 atoms, 320 k-points, spin-polarised): 85 s on 16 vCPUs (AMD EPYC)."]}}